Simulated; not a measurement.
{"material": "Pm-3m ScAl₃(111) on P3₁21 GaPO₄(0001)", "family": "metals on semiconductors and insulators", "design": {"substrate": "GaPO4", "film": "ScAl3", "fit": 1}, "method": "One abrupt interface between two stoichiometric slabs in vacuum, at 0 K, with the film strained to the substrate. Indices are on the axes of each space group's standard setting. Each crystal was relaxed beforehand in r²SCAN+rVV10 in VASP. The learned potential PET-MAD ranked its faces and endings, and with D3 chose the arrangement, and but for magnetic metals and some other magnets set the film's thinning and inner displacements and each slab's far face, which DFT holds as they are. r²SCAN+rVV10 in our DFT code (PAW, 480 eV, dipole correction) relaxed up to 6 Å on each side of the interface, and the same atoms of each slab alone, for up to three pairs of endings. The values are those of the pair with the highest work of separation less the cost of its two cuts, which is the potential's less what the bare slabs gain in DFT. That pair's bare substrate is then looked up in a table, made once beforehand, of the slabs that this library's calculations relaxed for the same cut of that face. The lowest in the same cell and on the same k-mesh is taken, unless one on another mesh, or in a smaller cell that tiles this one, is clearly lower. Any with more paired anions is passed over. The table's slab is run as it stands, in this cell and on this k-mesh, and here it's 0.40 J/m² lower than the search's own. So the work of separation, the substrate's bare levels and the dipole are that slab's. The bare film is the search's own, and may not be its lowest. The field that carries the joined cell's band edges to the interface is still fitted with the search's own slab. Band edges are those of the unstrained bulk crystals in HSE06, plus any spin–orbit shift, lined up by the atoms' potentials in each slab's middle, and followed to the interface along any field there. The spin–orbit shifts of GaPO₄ are from r²SCAN in VASP.", "check_against_measurements": {"summary": "The barriers were compared with published measurements on 249 pairs, whatever face was measured and with a pair's two barriers related by its measured gap, and were 0.45 eV off for electrons and 0.53 for holes (root mean square), with the largest misses on wide gaps. Their differences between two substrates under one metal beat predicting none, though for electrons only narrowly without the gaps of over 5 eV, but those between two metals on one substrate didn't: they were 0.44 eV off against 0.38, though 70% of those measured at 0.2 eV or more had the right sign. The works were compared with those of 62 pairs, mostly from liquid drops on ceramics or glass and then raised by 28% (the median by which the solid metals' calculated surface energies exceed their liquids' measured surface tensions), and were 0.76 J/m² too high on average, most of all on nitrides, SiC and diamond, and their differences were worse than predicting none (1.04 against 0.54 J/m²). The dipole is unchecked. Where two metals' barriers were calculated to differ by 0.65 eV or more, the measured difference was typically a third of that, so a ranking of metals is the calculation's, and may not hold in real contacts. The 25 electron barriers that were calculated at 0.6 eV or less, with 1.5 eV or more for holes, were 0.5 eV too low on average. About a fifth of the library was added after this comparison: most of its magnets, ordered alloys and semimetals, every crystal of over 24 atoms, and those with Pr, Nd or a noble gas. Eleven electron barriers with those metals, seven of them Cr's, were then 0.77 eV off, or 0.43 without Cr on BN, which was 2.2 eV too low. Three more were stopped unfinished.", "properties": {"electron barrier": {"bar": "missed, with an error in a change of substrate of 0.63 eV, against a bar of 0.40 and 1.31 for predicting no change", "least_change_taken_as_resolved": "0.65 eV"}, "hole barrier": {"bar": "missed, with an error in a change of substrate of 0.80 eV, against a bar of 0.40 and 1.71 for predicting no change", "least_change_taken_as_resolved": "0.8 eV"}}, "failed": {"a barrier's change between two metals on one substrate": "an error of 0.44 eV, against a bar of 0.40 and 0.38 for predicting no change", "work of separation": "an error in a change of 1.04 J/m², against a bar of 0.45 and 0.54 for predicting no change"}}, "known_limit": "Against measurements of liquid metals on crystals with a gap, this method's works of separation did worse than predicting no change. They are those of ideal, clean faces, and can be many times the measured ones, above all on diamond, SiC and nitrides.", "warnings": ["Nothing tests how far the two crystals would react in time, or whether this interface could be grown. Other faces, endings or oxygen contents can give very different values."], "caution": "Some of these results are doubtful; see the notes after them.", "substrate": {"formula": "GaPO4", "space_group": "P3_121", "lattice_lengths_A": [4.842, 4.842, 11.032], "face": "(0001)", "cells_in_the_ending": 2, "outer_planes_before_relaxing": "Ga, O₂ at 0.6 Å, O₂ at 1.4 Å, P₂ at 1.8 Å", "on_the_relaxed_bare_face": "each element's outermost atom lies at a depth of 0.0 Å for O, 0.4 Å for Ga and 1.2 Å for P", "hse06_gap_eV": 6.71, "r2scan_rvv10_gap_without_spin_orbit_coupling_eV": 5.38, "spin_orbit_coupling_included": true, "bare_ionisation_energy_eV": 8.87, "bare_electron_affinity_eV": 2.15}, "film": {"formula": "ScAl3", "space_group": "Pm-3m", "lattice_lengths_A": [4.079, 4.079, 4.079], "face": "(111)", "cells_in_the_ending": 1, "outer_planes_before_relaxing": "ScAl₃, ScAl₃ at 2.4 Å", "on_the_relaxed_bare_face": "each element's outermost atom lies at a depth of 0.0 Å for Al and 0.2 Å for Sc", "note": "The lattice lengths are the unstrained crystal's, and the bare levels the strained film's.", "bare_work_function_eV": 4.42}, "fit": "3 cells of ScAl₃(111) on 4 of GaPO₄(0001), with [11-2] along [2-1-10], in 81.2 Å² and 204 atoms; the film is strained by −3.1% and −3.1% in the plane and +1.4% along its normal", "values": {"electron_barrier_eV": 1.63, "hole_barrier_eV": 5.09, "work_of_separation_J_per_m2": 1.68, "shortest_distance_across_A": 1.85, "interface_dipole_eV": 0.64}, "standard_errors": {}, "definitions": {"electron_barrier_eV": "The substrate's conduction edge less the Fermi level.", "hole_barrier_eV": "The Fermi level less the substrate's valence edge.", "work_of_separation_J_per_m2": "The energy to part the interface into two relaxed slabs, with the film still strained.", "shortest_distance_across_A": "The shortest distance between an atom of the substrate and one of the film.", "interface_dipole_eV": "How far joining raises the film's levels against the substrate's, from where a common vacuum level puts them."}, "search": ["the learned potential PET-MAD, with D3's dispersion, relaxed 32 placings, and has a work of separation of 2.24 J/m² for this one, against its own bare slabs", "GaPO₄(0001) is made neutral by a partly filled outer plane, and ends, before relaxing and in 2 cells of its face, in Ga, O₂ at 0.6 Å, O₂ at 1.4 Å, P₂ at 1.8 Å", "ScAl₃ ends, before relaxing and in one cell of its face, in ScAl₃, ScAl₃ at 2.4 Å"], "other_endings": [], "bonding": "shortest distance across 1.85 Å (Al–O, the film's atom first); contacts within 1.17 times their covalent radii and 0.7 Å of both atoms' shortest: Al–O 4.9 per nm² at 1.85–1.96 Å, Sc–O 2.5 per nm² at 2.08–2.22 Å, Al–Ga 1.2 per nm² at 2.45 Å, Sc–Ga 2.5 per nm² at 2.53–2.86 Å", "structure": {"cell_A": [[-4.842, 8.387, 0.0], [-4.842, -8.387, 0.0], [0.0, 0.0, 46.08]], "symbols": "Ga O O O O P P O O O O Ga Ga O O O O P P O O O O Ga Ga O O O O P P O O O O Ga Ga O O O O P P O O O O Ga Ga O O O O P P O O O O Ga Ga O O O O P P O O O O Ga Ga O O O O P P O O O O Ga Ga O O O O P P O O O O Ga Ga O O O O P P O O O O Ga Ga O O O O P P O O O O Ga Ga O O O O P P O O O O Ga Ga O O O O P P O O O O Ga Sc Al Al Al Sc Al Al Al Sc Al Al Al Sc Al Al Al Sc Al Al Al Sc Al Al Al Sc Al Al Al Sc Al Al Al Sc Al Al Al Sc Al Al Al Sc Al Al Al Sc Al Al Al Sc Al Al Al Sc Al Al Al Sc Al Al Al", "substrate_atoms": 144, "positions_from_the_learned_potential_A": [[-5.22, 7.28, 7.9], [-3.88, -2.09, 6.63], [-6.32, 2.33, 6.89], [-1.69, -2.37, 7.91], [-4.09, 1.52, 8.0], [-3.26, -2.24, 7.93], [-5.54, 1.68, 8.09], [-1.22, 0.43, 8.57], [-6.32, 0.44, 8.56], [-3.64, -1.32, 9.12], [-6.1, 2.83, 9.19], [-2.67, 0.06, 9.81], [-7.44, -0.01, 9.9], [-3.65, 1.35, 10.58], [-8.47, 1.32, 10.58], [-1.68, -0.56, 11.29], [-6.52, -0.54, 11.38], [-5.94, 6.49, 11.77], [-5.94, -1.89, 11.77], [-4.47, -1.7, 12.16], [-6.89, 2.5, 12.16], [-1.82, -2.49, 12.98], [-4.24, 1.7, 12.98], [-3.52, -2.3, 13.61], [-5.94, 1.9, 13.61], [-1.77, 0.33, 14.24], [-6.62, 0.33, 14.24], [-3.56, -1.17, 15.06], [-5.98, 3.02, 15.06], [-2.66, -0.0, 15.45], [-7.5, -0.0, 15.45], [-3.56, 1.17, 15.84], [-8.4, 1.17, 15.84], [-1.77, -0.33, 16.65], [-6.62, -0.33, 16.65], [-5.94, 6.49, 17.29], [-5.94, -1.9, 17.29], [-4.24, -1.7, 17.92], [-6.67, 2.49, 17.92], [-2.05, -2.5, 18.73], [-4.47, 1.7, 18.73], [-3.51, -2.3, 19.13], [-5.94, 1.89, 19.13], [-1.66, 0.52, 19.52], [-6.5, 0.52, 19.52], [-3.67, -1.37, 20.33], [-6.09, 2.82, 20.33], [-2.65, -0.0, 20.96], [-7.49, -0.0, 20.96], [-3.67, 1.37, 21.6], [-8.51, 1.37, 21.6], [-1.66, -0.52, 22.41], [-6.5, -0.52, 22.41], [-5.91, 6.5, 22.79], [-5.97, -1.9, 22.8], [-4.5, -1.7, 23.22], [-6.88, 2.53, 23.22], [-1.78, -2.49, 24.02], [-4.29, 1.69, 24.01], [-3.5, -2.43, 24.51], [-5.96, 1.95, 24.69], [-1.52, 0.1, 25.23], [-6.81, 0.45, 25.3], [-3.57, -1.22, 26.02], [-5.82, 2.87, 26.27], [-2.47, -0.12, 26.41], [-7.47, -0.06, 26.58], [-3.24, 1.17, 26.68], [-8.34, 0.93, 27.35], [-1.74, -0.63, 27.63], [-6.32, -0.46, 27.57], [-4.81, -1.62, 27.62], [-7.64, 3.09, 7.9], [-1.46, 2.1, 6.63], [-3.89, 6.53, 6.89], [-4.11, -6.56, 7.91], [-6.51, -2.68, 8.0], [-5.68, -6.44, 7.93], [-7.96, -2.51, 8.09], [-3.64, -3.77, 8.57], [-3.9, 4.63, 8.56], [-6.06, -5.52, 9.12], [-8.52, -1.36, 9.19], [-5.1, -4.14, 9.81], [-5.02, 4.18, 9.9], [-6.07, -2.84, 10.58], [-6.05, 5.52, 10.58], [-4.11, -4.75, 11.29], [-4.1, 3.66, 11.38], [-8.36, 2.3, 11.77], [-3.51, 2.3, 11.77], [-2.05, 2.5, 12.16], [-4.47, 6.69, 12.16], [-4.24, -6.69, 12.98], [-6.67, -2.49, 12.98], [-1.1, 1.9, 13.61], [-3.52, 6.09, 13.61], [-4.19, -3.86, 14.24], [-4.19, 4.53, 14.24], [-5.98, -5.37, 15.06], [-8.4, -1.17, 15.06], [-5.08, -4.19, 15.45], [-5.08, 4.19, 15.45], [-5.98, -3.02, 15.84], [-5.98, 5.37, 15.84], [-4.19, -4.53, 16.65], [-4.19, 3.86, 16.65], [-8.36, 2.3, 17.29], [-3.52, 2.3, 17.29], [-1.82, 2.49, 17.92], [-4.24, 6.69, 17.92], [-4.47, -6.69, 18.73], [-6.89, -2.5, 18.73], [-1.09, 1.89, 19.13], [-3.51, 6.09, 19.13], [-4.08, -3.67, 19.52], [-4.08, 4.72, 19.52], [-6.09, -5.56, 20.33], [-8.51, -1.37, 20.33], [-5.07, -4.19, 20.96], [-5.07, 4.19, 20.96], [-6.09, -2.82, 21.6], [-6.09, 5.56, 21.6], [-4.08, -4.72, 22.41], [-4.08, 3.67, 22.41], [-8.34, 2.3, 22.79], [-3.55, 2.29, 22.81], [-2.08, 2.48, 23.25], [-4.45, 6.71, 23.21], [-4.21, -6.7, 24.01], [-6.7, -2.5, 24.02], [-1.08, 1.75, 24.55], [-3.54, 6.1, 24.68], [-3.94, -4.07, 25.16], [-4.38, 4.63, 25.35], [-5.88, -5.44, 26.04], [-8.31, -1.28, 26.21], [-4.82, -4.31, 26.39], [-5.01, 4.12, 26.65], [-5.63, -3.04, 26.68], [-5.89, 5.07, 27.45], [-3.96, -4.7, 27.57], [-3.82, 3.75, 27.62], [-2.3, 2.48, 27.73], [-7.9, 2.35, 39.33], [-5.47, 6.56, 39.45], [-7.91, -0.44, 39.44], [-0.63, 0.94, 39.45], [-1.44, 2.35, 36.94], [-8.71, 0.95, 37.01], [-1.43, -0.44, 37.01], [-3.87, -4.63, 37.01], [-4.67, 7.95, 34.61], [-7.09, 3.75, 34.61], [-4.67, -6.03, 34.6], [-7.09, 0.96, 34.61], [-7.94, 2.34, 32.15], [-5.47, 6.53, 32.15], [-7.9, -0.46, 32.2], [-0.61, 0.91, 32.31], [-1.4, 2.36, 30.18], [-8.73, 0.98, 29.18], [-1.41, -0.32, 29.44], [-3.92, -4.63, 29.42], [-3.06, 5.15, 39.33], [-5.47, 0.97, 39.45], [-3.07, 2.35, 39.44], [-5.47, 3.74, 39.45], [-6.28, 5.15, 36.94], [-3.87, 3.75, 37.01], [-6.28, 2.35, 37.01], [-3.87, 6.55, 37.01], [-4.67, 2.35, 34.61], [-7.09, -1.84, 34.61], [-4.67, 5.15, 34.6], [-2.24, 3.75, 34.61], [-3.06, 5.13, 32.25], [-5.5, 0.97, 32.21], [-3.11, 2.35, 32.29], [-5.51, 3.76, 32.14], [-6.26, 5.19, 29.53], [-3.83, 3.76, 29.62], [-6.21, 2.37, 29.84], [-3.88, 6.66, 29.88], [-3.06, -0.44, 39.33], [-5.47, -4.62, 39.45], [-3.07, -3.24, 39.44], [-5.47, -1.85, 39.45], [-6.28, -0.44, 36.94], [-3.87, -1.85, 37.01], [-6.28, -3.24, 37.01], [-3.87, 0.96, 37.01], [-4.67, -3.24, 34.61], [-2.25, 0.96, 34.61], [-4.67, -0.44, 34.6], [-2.24, -1.84, 34.61], [-3.03, -0.43, 32.19], [-5.45, -4.6, 32.3], [-3.02, -3.25, 32.19], [-5.47, -1.84, 32.22], [-6.23, -0.45, 29.83], [-3.85, -1.9, 29.88], [-6.27, -3.28, 29.91], [-3.85, 1.05, 29.9]], "relaxed_positions_A": [[-5.22, 7.28, 7.9], [-3.88, -2.09, 6.63], [-6.32, 2.33, 6.89], [-1.69, -2.37, 7.91], [-4.09, 1.52, 8.0], [-3.26, -2.24, 7.93], [-5.54, 1.68, 8.09], [-1.22, 0.43, 8.57], [-6.32, 0.44, 8.56], [-3.64, -1.32, 9.12], [-6.1, 2.83, 9.19], [-2.67, 0.06, 9.81], [-7.44, -0.01, 9.9], [-3.65, 1.35, 10.58], [-8.47, 1.32, 10.58], [-1.68, -0.56, 11.29], [-6.52, -0.54, 11.38], [-5.94, 6.49, 11.77], [-5.94, -1.89, 11.77], [-4.47, -1.7, 12.16], [-6.89, 2.5, 12.16], [-1.82, -2.49, 12.98], [-4.24, 1.7, 12.98], [-3.52, -2.3, 13.61], [-5.94, 1.9, 13.61], [-1.77, 0.33, 14.24], [-6.62, 0.33, 14.24], [-3.56, -1.17, 15.06], [-5.98, 3.02, 15.06], [-2.66, 0.0, 15.45], [-7.5, 0.0, 15.45], [-3.56, 1.17, 15.84], [-8.4, 1.17, 15.84], [-1.77, -0.33, 16.65], [-6.62, -0.33, 16.65], [-5.94, 6.49, 17.29], [-5.94, -1.9, 17.29], [-4.24, -1.7, 17.92], [-6.67, 2.49, 17.92], [-2.05, -2.5, 18.73], [-4.47, 1.7, 18.73], [-3.51, -2.3, 19.13], [-5.94, 1.89, 19.13], [-1.66, 0.52, 19.52], [-6.5, 0.52, 19.52], [-3.67, -1.37, 20.33], [-6.09, 2.82, 20.33], [-2.65, 0.0, 20.96], [-7.49, 0.0, 20.96], [-3.67, 1.37, 21.6], [-8.51, 1.37, 21.6], [-1.66, -0.52, 22.41], [-6.5, -0.52, 22.41], [-5.91, 6.5, 22.8], [-5.97, -1.9, 22.81], [-4.5, -1.71, 23.22], [-6.89, 2.52, 23.24], [-1.8, -2.49, 24.01], [-4.33, 1.67, 23.99], [-3.5, -2.39, 24.56], [-5.98, 1.94, 24.73], [-1.49, 0.08, 25.24], [-6.85, 0.46, 25.33], [-3.58, -1.17, 26.0], [-5.81, 2.87, 26.28], [-2.48, -0.1, 26.41], [-7.52, -0.04, 26.61], [-3.19, 1.23, 26.63], [-8.4, 0.95, 27.35], [-1.78, -0.62, 27.65], [-6.39, -0.45, 27.6], [-4.87, -1.64, 27.7], [-7.64, 3.09, 7.9], [-1.46, 2.1, 6.63], [-3.89, 6.53, 6.89], [-4.11, -6.56, 7.91], [-6.51, -2.68, 8.0], [-5.68, -6.44, 7.93], [-7.96, -2.51, 8.09], [-3.64, -3.77, 8.57], [-3.9, 4.63, 8.56], [-6.06, -5.52, 9.12], [-8.52, -1.36, 9.19], [-5.1, -4.14, 9.81], [-5.02, 4.18, 9.9], [-6.07, -2.84, 10.58], [-6.05, 5.52, 10.58], [-4.11, -4.75, 11.29], [-4.1, 3.66, 11.38], [-8.36, 2.3, 11.77], [-3.51, 2.3, 11.77], [-2.05, 2.5, 12.16], [-4.47, 6.69, 12.16], [-4.24, -6.69, 12.98], [-6.67, -2.49, 12.98], [-1.1, 1.9, 13.61], [-3.52, 6.09, 13.61], [-4.19, -3.86, 14.24], [-4.19, 4.53, 14.24], [-5.98, -5.37, 15.06], [-8.4, -1.17, 15.06], [-5.08, -4.19, 15.45], [-5.08, 4.19, 15.45], [-5.98, -3.02, 15.84], [-5.98, 5.37, 15.84], [-4.19, -4.53, 16.65], [-4.19, 3.86, 16.65], [-8.36, 2.3, 17.29], [-3.52, 2.3, 17.29], [-1.82, 2.49, 17.92], [-4.24, 6.69, 17.92], [-4.47, -6.69, 18.73], [-6.89, -2.5, 18.73], [-1.09, 1.89, 19.13], [-3.51, 6.09, 19.13], [-4.08, -3.67, 19.52], [-4.08, 4.72, 19.52], [-6.09, -5.56, 20.33], [-8.51, -1.37, 20.33], [-5.07, -4.19, 20.96], [-5.07, 4.19, 20.96], [-6.09, -2.82, 21.6], [-6.09, 5.56, 21.6], [-4.08, -4.72, 22.41], [-4.08, 3.67, 22.41], [-8.35, 2.3, 22.81], [-3.56, 2.28, 22.82], [-2.1, 2.46, 23.27], [-4.45, 6.7, 23.21], [-4.25, -6.71, 24.0], [-6.72, -2.5, 24.01], [-1.09, 1.76, 24.61], [-3.55, 6.1, 24.71], [-3.92, -4.06, 25.14], [-4.35, 4.6, 25.34], [-5.86, -5.4, 26.03], [-8.36, -1.26, 26.21], [-4.82, -4.27, 26.37], [-5.0, 4.13, 26.65], [-5.63, -2.99, 26.63], [-5.91, 5.1, 27.38], [-3.95, -4.63, 27.56], [-3.84, 3.78, 27.64], [-2.27, 2.45, 27.83], [-7.99, 2.4, 39.39], [-5.56, 6.6, 39.51], [-8.01, -0.4, 39.5], [-0.72, 0.98, 39.51], [-1.53, 2.4, 37.0], [-8.8, 0.99, 37.07], [-1.53, -0.4, 37.07], [-3.96, -4.59, 37.07], [-4.76, 7.99, 34.67], [-7.18, 3.79, 34.67], [-4.76, -5.99, 34.66], [-7.18, 1.0, 34.67], [-8.03, 2.37, 32.13], [-5.57, 6.57, 32.19], [-7.98, -0.42, 32.26], [-0.71, 0.95, 32.36], [-1.48, 2.39, 30.24], [-8.85, 1.04, 29.18], [-1.52, -0.26, 29.46], [-4.05, -4.6, 29.41], [-3.15, 5.19, 39.39], [-5.56, 1.01, 39.51], [-3.16, 2.4, 39.5], [-5.56, 3.78, 39.51], [-6.38, 5.19, 37.0], [-3.96, 3.79, 37.07], [-6.37, 2.39, 37.07], [-3.96, 6.6, 37.07], [-4.76, 2.4, 34.67], [-7.18, -1.8, 34.67], [-4.76, 5.19, 34.66], [-2.34, 3.8, 34.67], [-3.15, 5.18, 32.28], [-5.58, 1.0, 32.27], [-3.19, 2.38, 32.35], [-5.59, 3.79, 32.19], [-6.34, 5.23, 29.41], [-3.9, 3.79, 29.6], [-6.27, 2.42, 29.88], [-3.98, 6.72, 29.93], [-3.15, -0.4, 39.39], [-5.56, -4.58, 39.51], [-3.16, -3.19, 39.5], [-5.56, -1.81, 39.51], [-6.38, -0.4, 37.0], [-3.96, -1.8, 37.07], [-6.37, -3.2, 37.07], [-3.96, 1.01, 37.07], [-4.76, -3.2, 34.67], [-2.34, 1.0, 34.67], [-4.76, -0.4, 34.66], [-2.34, -1.8, 34.67], [-3.12, -0.4, 32.23], [-5.55, -4.57, 32.37], [-3.1, -3.22, 32.24], [-5.56, -1.8, 32.27], [-6.33, -0.39, 29.82], [-3.91, -1.87, 29.94], [-6.35, -3.25, 29.95], [-3.92, 1.09, 29.93]], "largest_force_eV_per_A": 0.039}, "notes_on_the_results": {"warnings": ["GaPO₄'s bare levels, and so the dipole, are those of its partly filled plane, and may be far from a real surface's. So may the line-up, where the crystals hardly bond.", "The joined cell has rearranged, moving an atom of Ga in GaPO₄ by 1.3 Å, and another search could end elsewhere.", "Alone, the slab of GaPO₄ has rearranged, moving an atom of Ga by 3.9 Å. Its bare levels are that slab's, and the work is measured against it.", "The method joins the film to the table's slab again only where under 0.5 J/m² of work is left, so this joined cell is the search's own, and may not be the lowest. A lower one would have a higher work, and could have another line-up and dipole.", "The comparison with measurements had each search's own bare slabs and joined cell, so it doesn't test a work that is found this way."]}, "run_times": ["structure search with the learned potential PET-MAD and D3 (204 atoms): 875 s on 16 vCPUs (AMD EPYC).", "r²SCAN+rVV10 potentials and edges of a bulk crystal in our DFT code (18 atoms): 11 s on 16 vCPUs (AMD EPYC).", "HSE06 band edges of a bulk crystal in our DFT code (18 atoms): 16 s on 16 vCPUs (AMD EPYC).", "r²SCAN+rVV10 relaxation of a slab in our DFT code, 3 runs (60 to 204 atoms): 44 to 646 s each on 16 vCPUs (Intel Xeon).", "r²SCAN+rVV10 single point of a slab in our DFT code, 3 runs (60 to 204 atoms): 74 to 597 s each on 16 vCPUs (Intel Xeon).", "r²SCAN+rVV10 single point of the table's slab in our DFT code (144 atoms): 92 s on 16 vCPUs (AMD EPYC).", "HSE06 band edges of GaPO₄, at listed points and over the zone, in our DFT code (18 atoms): 26 s on 16 vCPUs (AMD EPYC)."]}